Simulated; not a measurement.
{"formula": "FrBr", "space_group": "Fm-3m", "property": "orbital make-up of the electronic states", "method": {"name": "r²SCAN+rVV10, with Löwdin's projections of the states", "program": "our DFT code", "known_error": "In our tests on 61 crystals, our DFT code and VASP agreed within 0.05 eV on a centre and 1 point on a share nine times in ten, but another choice of orbitals often changes a share by 10 to 60% of itself, and typically moves a centre by 0.1 eV, or by 0.3 for an early metal's d and 0.7 for a metal's p."}, "notes": ["Our DFT code projects the states on free atoms' orbitals, made orthogonal by Löwdin's method, and our own script averages over energy, so counts and shares are approximate.", "A shell's centre is the mean energy of the middle 80% of its filled states, over all its element's atoms, and its marks are the means around their 10% and 90% points. Its count includes its share of the bonds, so a formally empty shell has one too.", "Energies are from the valence-band top, and states are counted down to −17 eV. A shell may have gaps between its marks, so its centre is a mean and needn't be a level. Weight in a distant band can pull a mark far out, and the centre too.", "The shares of the highest filled and the lowest empty state are means over any states that are degenerate with them. Those within 0.3 eV can differ, since a flatter band nearby can outweigh that state.", "These states are calculated without spin–orbit coupling, which would split Br 4p.", "The remaining notes are on the crystal's structure and ground state.", "Nearly all the compounds of Fr from which the hull is built are copies of like elements' compounds, so a missing competing phase is likelier than usual.", "The gap of a halide in r²SCAN+rVV10 is typically 25 to 35% too narrow, by our tests.", "With spin–orbit coupling a gap in r²SCAN+rVV10 is usually too narrow, so it needn't be nearer the real one than the gap without."], "caution": "Some of these results are doubtful; see the notes after them.", "structure": {"cell": {"a": 7.369}, "sites": [["Fr", "4a", 0, 0, 0], ["Br", "4b", 0.5, 0.5, 0.5]], "relaxed_in": "r²SCAN+rVV10", "starting_structure": "a guess, made by putting other elements into another crystal's structure, with its cell estimated from like compounds, by learned potentials and a fit to DFT's volumes"}, "values": {"filled_shells": {"Br 4p": {"electrons_per_atom": 5.8, "centre_eV": -0.3, "lower_mark_eV": -0.7, "upper_mark_eV": -0.1}}, "shares_within_0.3_eV_of_the_valence_band_top_percent": {"Br 4p": 95, "the rest": 5}, "shares_within_0.3_eV_of_the_conduction_band_bottom_percent": {"Br 4p": 2, "the rest": 98}, "shares_of_the_highest_filled_state_percent": {"Br 4p": 91, "the rest": 9}, "shares_of_the_lowest_empty_state_percent": {"the rest": 100}}, "ground_state": {"method": "r²SCAN+rVV10", "program": "our DFT code", "energy_above_hull_meV_per_atom": 55, "magnetic_order": "none"}, "notes_on_the_results": {"notes": ["The rest of the states lies in shells that aren't named, such as most elements' outer s, or in no orbital, as between the atoms. At the conduction-band bottom it is so large that the named shells are a poor description. Most metals' empty p shells aren't projected on, so their neighbours' counts and shares take in part of that weight.", "The remaining notes are on the crystal's structure and ground state.", "The crystal lies 55 meV per atom above another structure of this formula, one built by analogy with a form of CsBr, in space group Pm-3m."]}, "run_times": {"this_property": ["Our DFT code, r²SCAN+rVV10 single point with density of states (2 atoms, 6×6×6 k-mesh, 13×13×13 k-mesh for the density of states): 9 s on 4 vCPUs (Intel Xeon)."]}}